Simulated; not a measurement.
{"property": "segregation of a dopant, solute or vacancy to a planar fault", "host": "WSi2", "host_structure": "C11b", "fault": "stacking fault on (1 1 0), with a shift of 1/4[1 -1 1]", "guest": "Ni on a site of W", "series": ["Guests on sites of W at the stacking fault on (1 1 0), with a shift of 1/4[1 -1 1] in C11b WSi2"], "definition": "A segregation energy is that of the cell with the guest at a site, less that with it at the reference, 12.5 Å from the fault's middle. A negative one means that the fault binds the guest.", "method": "r²SCAN, with plane waves and PAW, in a fixed periodic cell of 132 sites, in which the faults lie 25 Å apart and the guest 9.0 Å from its images. The learned potential PET-MAD, which knows no charge, relaxed 15 starts, with the guest or its neighbours pushed off each site. r²SCAN relaxed every atom, from each ideal site and from a form off it, keeping each start's symmetry. The plane waves faded out smoothly about a cutoff of 480 eV, with Gaussian smearing of 0.2 eV, and energies are taken to zero width. It was relaxed on 3×3×1 k-points, and its energy is on 8×8×2. The DFT code's search for lower electronic states ran on each final structure, on the coarser mesh, and included magnetic ones. PBEsol and RPBE repeated the main sites as single points on r²SCAN's structures, at 360 and 360 eV. The structures were scaled by 0.999 for PBEsol and 1.011 for RPBE, which brings the pure host to that functional's own volume. There is no spin–orbit coupling, and no vibration or temperature. Neighbours are listed out to 3.15 Å, or to 1.22 times the nearest one's distance if that is more.", "known_errors": "These segregation energies haven't been checked against measurements. Wider or longer cells, or denser k-meshes, moved the energies of ten substitutional solutes in nonmagnetic elemental metals by 0.005 eV (5%) on average, and at most by 0.02. Larger cells weren't tried in compounds. A search with three times the starts and no symmetry changed one of 13 cases drawn at random, none of them an interstitial, by over 0.01 eV. That was Ni in TiN, by 0.06, which can leave its site in several directions. A metal's expansion is an estimate, corrected by the finer mesh's stress and a guessed stiffness, and can differ by 0.05 Å from its relaxed structure's.", "segregation_energy_on_the_site_nearest_the_fault's_middle_eV": {"r2SCAN": 0.401, "PBEsol": 0.378, "RPBE": 0.351}, "agreement": "The methods agree on the sign. They span 0.05, or 13% of their mean size.", "lowest_site_near_the_fault": {"height_ang": -3.37, "segregation_energy_eV": {"r2SCAN": -0.384, "PBEsol": -0.347, "RPBE": -0.341}}, "sites": [{"height_ang": -1.12, "segregation_energy_eV": {"r2SCAN": 0.401, "PBEsol": 0.378, "RPBE": 0.351}, "r2SCAN": {"without_the_guest": {"neighbours_ang": "4 Si at 2.591, 2 Si at 2.602, 2 Si at 2.608, 2 Si at 2.636", "bader_charge_e": 0.06}, "neighbours_ang": "2 Si at 2.338, 1 Si at 2.559, 1 Si at 2.565, 1 Si at 2.594, 1 Si at 2.599, 1 Si at 2.636, 1 Si at 2.647, 2 Si at 2.798, 1 W at 2.977, 1 W at 2.988", "move_off_the_site_ang": 0.33, "bader_charge_e": -0.23, "segregation_on_the_coarser_mesh_eV": 0.346}}, {"height_ang": -3.37, "segregation_energy_eV": {"r2SCAN": -0.384, "PBEsol": -0.347, "RPBE": -0.341}, "r2SCAN": {"without_the_guest": {"neighbours_ang": "8 Si at 2.611, 2 Si at 2.616", "bader_charge_e": 0.1}, "neighbours_ang": "2 Si at 2.324, 4 Si at 2.576, 2 Si at 2.630, 2 Si at 2.910, 2 W at 2.955", "move_off_the_site_ang": 0.39, "bader_charge_e": -0.26, "segregation_on_the_coarser_mesh_eV": -0.439}}, {"height_ang": -5.64, "segregation_energy_eV": {"r2SCAN": 0.004}, "r2SCAN": {"without_the_guest": {"neighbours_ang": "2 Si at 2.604, 4 Si at 2.609, 4 Si at 2.617", "bader_charge_e": 0.08}, "neighbours_ang": "2 Si at 2.503, 2 Si at 2.566, 2 Si at 2.575, 2 Si at 2.632, 2 Si at 2.646", "move_off_the_site_ang": 0.1, "bader_charge_e": -0.12, "segregation_on_the_coarser_mesh_eV": -0.03}}, {"height_ang": -10.19, "segregation_energy_eV": {"r2SCAN": 0.016}, "r2SCAN": {"without_the_guest": {"neighbours_ang": "8 Si at 2.611, 2 Si at 2.613", "bader_charge_e": 0.08}, "neighbours_ang": "2 Si at 2.558, 2 Si at 2.566, 2 Si at 2.578, 2 Si at 2.588, 2 Si at 2.626", "move_off_the_site_ang": 0.02, "bader_charge_e": -0.11, "segregation_on_the_coarser_mesh_eV": 0.002}}, {"height_ang": 12.46, "role": "the reference", "stands_at_eV": 0.0, "r2SCAN": {"without_the_guest": {"neighbours_ang": "10 Si at 2.611", "bader_charge_e": 0.08}, "neighbours_ang": "8 Si at 2.573, 2 Si at 2.626", "move_off_the_site_ang": 0.0, "bader_charge_e": -0.11}}], "relaxation_volume_at_the_reference_from_the_cell's_pressure_r2SCAN_ang3": -2.2, "clean_fault_r2SCAN": {"energy_mJ_per_m2": 518, "expansion_along_the_normal_ang": -0.06, "volume_for_each_site_ang3": 13.38}, "perfect_crystal_r2SCAN": {"space_group": "I4/mmm (139)", "unstrained_cell_to_which_the_indices_refer": {"a_ang": 3.211, "b_ang": 3.211, "c_ang": 7.804, "alpha": 90.0, "beta": 90.0, "gamma": 90.0}, "bulk_modulus_at_fixed_shape_and_sites_GPa": 237}, "structures_r2SCAN": {"about": "The atoms are those nearest the guest, in Å from it, with z along the fault's normal.", "cell_ang": [[9.029, 0.0, 0.0], [4.46, 7.85, 0.0], [-2.257, 0.0, 24.918]], "at_a_height_of_-1.12_ang": ["Ni 0.000 0.000 0.000", "Si -1.113 -0.649 -1.951", "Si 1.121 0.641 -1.951", "Si -2.172 -1.305 0.362", "Si 2.181 1.300 0.363", "Si 0.019 2.578 0.294", "Si -0.010 -2.582 0.292", "Si -2.268 1.300 0.339", "Si 2.277 -1.307 0.337", "Si 0.011 1.247 2.502", "Si -0.002 -1.254 2.503", "W -1.147 1.959 -1.926", "W 1.156 -1.968 -1.927", "W -2.261 -0.030 2.594", "W 2.271 0.025 2.594", "Si -3.401 0.648 -1.924", "Si 1.117 3.272 -1.941", "Si -1.107 -3.280 -1.941", "Si 3.410 -0.656 -1.924", "W 0.005 -0.004 -4.197", "Si -2.245 2.588 2.562", "Si 2.254 -2.592 2.561", "Si -2.248 -2.603 2.564", "Si 2.258 2.598 2.565", "W -3.359 -1.957 -1.920", "W 3.366 1.948 -1.920", "W -4.509 -0.002 0.347", "W 2.236 3.922 0.315", "W -2.278 3.922 0.342", "W -0.025 3.888 2.552"], "at_the_reference": ["Ni 0.000 0.000 0.000", "Si -0.037 2.572 0.000", "Si -2.218 1.303 0.000", "Si 2.218 -1.303 0.000", "Si 0.037 -2.572 0.000", "Si -1.091 -0.635 -2.242", "Si 1.091 0.635 2.242", "Si -1.091 -0.635 2.243", "Si 1.091 0.635 -2.243", "Si -2.270 -1.321 0.000", "Si 2.270 1.321 0.000", "W -1.146 1.970 2.279", "W -1.147 1.970 -2.279", "W 1.147 -1.970 2.279", "W 1.146 -1.970 -2.279", "Si -3.393 0.653 2.274", "Si 1.108 3.273 2.274", "Si -3.393 0.653 -2.274", "Si 1.108 3.273 -2.274", "Si -1.108 -3.273 2.274", "Si 3.393 -0.653 2.274", "Si -1.108 -3.273 -2.274", "Si 3.393 -0.653 -2.274", "W -3.359 -1.955 2.261", "W -3.359 -1.955 -2.261", "W 3.359 1.955 2.261", "W 3.359 1.955 -2.261", "W 2.230 3.925 0.000", "W 4.514 0.000 0.000", "W -2.284 3.925 0.000"]}, "run_times": ["r²SCAN relaxation of the perfect crystal, in the DFT code (3 atoms): 45 s on 8 vCPUs (AMD EPYC).", "a search of a boundary's structures on the learned potential PET-MAD (33 atoms): 40 s on 16 vCPUs (Intel Xeon).", "r²SCAN relaxation of a fault, with single points of it and of the perfect crystal, in the DFT code (33 atoms): 418 s on 16 vCPUs (AMD EPYC).", "a search of a guest's sites and forms on the learned potential PET-MAD (132 atoms): 80 s on 16 vCPUs (AMD EPYC).", "r²SCAN runs of the wide cell without a guest, in the DFT code, 2 runs (132 atoms): 252 to 391 s each on 16 vCPUs (AMD EPYC, Intel Xeon).", "r²SCAN relaxation and single point of a guest at one site, in the DFT code, 10 runs (132 atoms): 739 to 1,729 s each on 16 vCPUs (AMD EPYC, Intel Xeon).", "PBEsol search for the perfect crystal's volume, in the DFT code (3 atoms): 11 s on 8 vCPUs (AMD EPYC).", "PBEsol single points on r²SCAN's structures, in the DFT code, 3 runs (132 atoms): 290 to 722 s each on 16 vCPUs (AMD EPYC, Intel Xeon).", "RPBE search for the perfect crystal's volume, in the DFT code (3 atoms): 21 s on 8 vCPUs (AMD EPYC).", "RPBE single points on r²SCAN's structures, in the DFT code, 3 runs (132 atoms): 513 to 828 s each on 16 vCPUs (AMD EPYC 9755, Intel Xeon)."]}